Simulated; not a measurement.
{"material": "Pm-3m NdCd(110) on P2₁2₁2₁ KAs(001)", "family": "metals on semiconductors and insulators", "design": {"substrate": "KAs", "film": "NdCd", "fit": 1}, "method": "One abrupt interface between two stoichiometric slabs in vacuum, at 0 K, with the film strained to the substrate. Indices are on the axes of each space group's standard setting. Each crystal was relaxed beforehand in r²SCAN+rVV10 in VASP. The learned potential PET-MAD ranked its faces and endings, and with D3 chose the arrangement, and but for magnetic metals and some other magnets set the film's thinning and inner displacements and each slab's far face, which DFT holds as they are. r²SCAN+rVV10 in our DFT code (PAW, 480 eV, dipole correction) relaxed up to 6 Å on each side of the interface, and the same atoms of each slab alone, for up to three pairs of endings. The values are those of the pair with the highest work of separation less the cost of its two cuts, which is the potential's less what the bare slabs gain in DFT. Band edges are those of the unstrained bulk crystals in HSE06, plus any spin–orbit shift from r²SCAN in VASP, lined up by the atoms' potentials in each slab's middle, and followed to the interface along any field there.", "check_against_measurements": {"summary": "The barriers were compared with published measurements on 249 pairs, whatever face was measured and with a pair's two barriers related by its measured gap, and were 0.45 eV off for electrons and 0.53 for holes (root mean square), with the largest misses on wide gaps. Their differences between two substrates under one metal beat predicting none, though for electrons only narrowly without the gaps of over 5 eV, but those between two metals on one substrate didn't: they were 0.44 eV off against 0.38, though 70% of those measured at 0.2 eV or more had the right sign. The works were compared with those of 62 pairs, mostly from liquid drops on ceramics or glass and then raised by 28% (the median by which the solid metals' calculated surface energies exceed their liquids' measured surface tensions), and were 0.76 J/m² too high on average, most of all on nitrides, SiC and diamond, and their differences were worse than predicting none (1.04 against 0.54 J/m²). The dipole is unchecked. Where two metals' barriers were calculated to differ by 0.65 eV or more, the measured difference was typically a third of that, so a ranking of metals is the calculation's, and may not hold in real contacts. The 25 electron barriers that were calculated at 0.6 eV or less, with 1.5 eV or more for holes, were 0.5 eV too low on average. About a fifth of the library was added after this comparison: most of its magnets, ordered alloys and semimetals, every crystal of over 24 atoms, and those with Pr, Nd or a noble gas. Eleven electron barriers with those metals, seven of them Cr's, were then 0.77 eV off, or 0.43 without Cr on BN, which was 2.2 eV too low. Three more were stopped unfinished.", "properties": {"electron barrier": {"bar": "missed, with an error in a change of substrate of 0.63 eV, against a bar of 0.40 and 1.31 for predicting no change", "least_change_taken_as_resolved": "0.65 eV"}, "hole barrier": {"bar": "missed, with an error in a change of substrate of 0.80 eV, against a bar of 0.40 and 1.71 for predicting no change", "least_change_taken_as_resolved": "0.8 eV"}}, "failed": {"a barrier's change between two metals on one substrate": "an error of 0.44 eV, against a bar of 0.40 and 0.38 for predicting no change", "work of separation": "an error in a change of 1.04 J/m², against a bar of 0.45 and 0.54 for predicting no change"}}, "known_limit": "Against measurements of liquid metals on crystals with a gap, this method's works of separation did worse than predicting no change. They are those of ideal, clean faces, and can be many times the measured ones, above all on diamond, SiC and nitrides.", "warnings": ["The 4f electrons of Nd are held in the core, as for a trivalent atom, by pslibrary's PAW files with an added f projector that was set by agreement with VASP.", "Nothing tests how far the two crystals would react in time, or whether this interface could be grown. Other faces, endings or oxygen contents can give very different values."], "caution": "Some of these results are doubtful; see the notes after them.", "substrate": {"formula": "KAs", "space_group": "P2_12_12_1", "lattice_lengths_A": [6.401, 6.633, 11.551], "face": "(001)", "cells_in_the_ending": 1, "outer_planes_before_relaxing": "K, As at 1.2 Å, K at 1.5 Å, As at 2.1 Å", "on_the_relaxed_bare_face": "each element's outermost atom lies at a depth of 0.0 Å for K and 1.0 Å for As", "hse06_gap_eV": 1.35, "r2scan_rvv10_gap_without_spin_orbit_coupling_eV": 1.0, "spin_orbit_coupling_included": true, "bare_ionisation_energy_eV": 2.16, "bare_electron_affinity_eV": 0.81}, "film": {"formula": "NdCd", "space_group": "Pm-3m", "lattice_lengths_A": [3.823, 3.823, 3.823], "face": "(110)", "cells_in_the_ending": 1, "outer_planes_before_relaxing": "NdCd, NdCd at 2.7 Å", "on_the_relaxed_bare_face": "each element's outermost atom lies at a depth of 0.0 Å for Nd and 0.0 Å for Cd", "note": "The lattice lengths are the unstrained crystal's, and the bare levels the strained film's.", "bare_work_function_eV": 3.48}, "fit": "6 cells of NdCd(110) on 3 of KAs(001), with [1-11] along [010], in 127.4 Å² and 156 atoms; the film is strained by +2.5% and +0.2% in the plane and −1.4% along its normal", "values": {"electron_barrier_eV": 0.67, "hole_barrier_eV": 0.68, "work_of_separation_J_per_m2": 0.85, "shortest_distance_across_A": 2.82, "interface_dipole_eV": 1.99}, "standard_errors": {}, "definitions": {"electron_barrier_eV": "The substrate's conduction edge less the Fermi level.", "hole_barrier_eV": "The Fermi level less the substrate's valence edge.", "work_of_separation_J_per_m2": "The energy to part the interface into two relaxed slabs, with the film still strained.", "shortest_distance_across_A": "The shortest distance between an atom of the substrate and one of the film.", "interface_dipole_eV": "How far joining raises the film's levels against the substrate's, from where a common vacuum level puts them."}, "search": ["the learned potential PET-MAD, with D3's dispersion, relaxed 32 placings, and has a work of separation of 0.78 J/m² for this one", "KAs ends, before relaxing and in one cell of its face, in K, As at 1.2 Å, K at 1.5 Å, As at 2.1 Å", "NdCd ends, before relaxing and in one cell of its face, in NdCd, NdCd at 2.7 Å", "the potential has no spin, and was given La in place of Nd"], "other_endings": [], "bonding": "shortest distance across 2.82 Å (Nd–As, the film's atom first); contacts within 1.17 times their covalent radii and 0.7 Å of both atoms' shortest: Nd–As 4.7 per nm² at 2.82–3.15 Å, Cd–As 0.8 per nm² at 3.07 Å, Cd–K 6.3 per nm² at 3.26–4.05 Å, Nd–K 2.4 per nm² at 3.70–4.30 Å", "structure": {"cell_A": [[0.0, 6.633, 0.0], [-19.204, 0.0, 0.0], [0.0, 0.0, 50.4]], "symbols": "K As K As As K As K K As K As As K As K K As K As As K As K K As K As As K As K K As K As As K As K K As K As As K As K K As K As As K As K K As K As As K As K K As K As As K As K K As K As As K As K K As K As As K As K K As K As As K As K Nd Cd Nd Cd Nd Cd Nd Cd Nd Cd Nd Cd Nd Cd Nd Cd Nd Cd Nd Cd Nd Cd Nd Cd Nd Cd Nd Cd Nd Cd Nd Cd Nd Cd Nd Cd Nd Cd Nd Cd Nd Cd Nd Cd Nd Cd Nd Cd Nd Cd Nd Cd Nd Cd Nd Cd Nd Cd Nd Cd", "substrate_atoms": 96, "positions_from_the_learned_potential_A": [[-8.61, 2.47, 7.57], [-11.75, 2.15, 8.65], [-6.82, 5.92, 9.04], [-10.14, 0.42, 9.49], [-6.97, 2.9, 10.36], [-10.19, 4.04, 10.88], [-8.52, 1.17, 11.24], [-11.7, 0.99, 12.4], [-7.49, 4.33, 13.25], [-10.69, 4.49, 14.41], [-8.98, 0.72, 14.76], [-12.21, 6.21, 15.35], [-9.01, 3.74, 16.1], [-12.18, 2.6, 16.68], [-7.49, 5.46, 17.04], [-10.69, 5.62, 18.2], [-8.52, 2.3, 19.02], [-11.71, 2.14, 20.18], [-7.02, 5.91, 20.54], [-10.2, 0.42, 21.12], [-7.0, 2.9, 21.88], [-10.22, 4.04, 22.46], [-8.51, 1.17, 22.81], [-11.72, 1.01, 23.98], [-7.62, 4.22, 24.83], [-10.8, 4.73, 26.2], [-8.87, 0.81, 26.09], [-12.23, 0.04, 26.93], [-9.12, 3.99, 27.9], [-12.7, 3.49, 28.53], [-7.33, 5.63, 28.48], [-9.93, 0.97, 29.03], [-2.21, 2.47, 7.57], [-5.35, 2.15, 8.65], [-0.42, 5.92, 9.04], [-3.74, 0.42, 9.49], [-0.57, 2.9, 10.36], [-3.79, 4.04, 10.88], [-2.11, 1.17, 11.24], [-5.29, 0.99, 12.4], [-1.09, 4.33, 13.25], [-4.29, 4.49, 14.41], [-2.58, 0.72, 14.76], [-5.81, 6.21, 15.35], [-2.61, 3.74, 16.1], [-5.78, 2.6, 16.68], [-1.09, 5.46, 17.04], [-4.29, 5.62, 18.2], [-2.11, 2.3, 19.02], [-5.31, 2.14, 20.18], [-0.62, 5.91, 20.54], [-3.79, 0.42, 21.12], [-0.59, 2.9, 21.88], [-3.82, 4.04, 22.46], [-2.11, 1.17, 22.81], [-5.31, 1.01, 23.98], [-1.07, 3.87, 24.89], [-4.28, 4.19, 25.88], [-2.47, 0.31, 26.2], [-5.75, 6.06, 26.64], [-2.74, 3.32, 27.64], [-5.93, 2.49, 28.23], [-0.96, 4.95, 28.61], [-4.13, 5.61, 29.22], [-15.01, 2.47, 7.57], [-18.15, 2.15, 8.65], [-13.22, 5.92, 9.04], [-16.54, 0.42, 9.49], [-13.37, 2.9, 10.36], [-16.59, 4.04, 10.88], [-14.92, 1.17, 11.24], [-18.1, 0.99, 12.4], [-13.89, 4.33, 13.25], [-17.09, 4.49, 14.41], [-15.38, 0.72, 14.76], [-18.61, 6.21, 15.35], [-15.41, 3.74, 16.1], [-18.58, 2.6, 16.68], [-13.89, 5.46, 17.04], [-17.09, 5.62, 18.2], [-14.92, 2.3, 19.02], [-18.11, 2.14, 20.18], [-13.42, 5.91, 20.54], [-16.6, 0.42, 21.12], [-13.4, 2.9, 21.88], [-16.62, 4.04, 22.46], [-14.91, 1.17, 22.81], [-18.12, 1.01, 23.98], [-13.9, 4.35, 24.92], [-16.94, 3.7, 26.63], [-15.39, 0.86, 26.4], [-18.5, 5.6, 26.87], [-16.31, 2.9, 28.98], [-0.08, 1.7, 28.49], [-13.04, 0.07, 29.28], [-16.24, 6.03, 29.04], [-18.0, 3.86, 42.83], [-18.0, 0.54, 42.59], [-16.4, 6.07, 39.91], [-0.39, 4.97, 40.18], [-18.0, 3.86, 37.23], [-18.0, 0.54, 37.23], [-16.5, 5.97, 34.59], [-0.46, 5.12, 34.42], [-18.2, 3.73, 31.3], [-17.8, 0.46, 31.95], [-2.0, 6.07, 42.83], [-2.0, 2.75, 42.59], [-0.4, 1.64, 39.91], [-3.59, 0.54, 40.18], [-2.0, 6.07, 37.23], [-2.0, 2.75, 37.23], [-0.36, 1.84, 34.42], [-3.37, 0.34, 34.32], [-1.67, 5.97, 31.6], [-2.41, 2.62, 31.7], [-8.4, 3.86, 42.83], [-8.4, 0.54, 42.59], [-6.8, 6.07, 39.91], [-10.0, 4.97, 40.18], [-8.4, 3.86, 37.23], [-8.4, 0.54, 37.23], [-6.71, 6.13, 34.51], [-9.78, 4.82, 34.22], [-8.29, 4.25, 31.09], [-8.64, 0.83, 32.06], [-5.2, 1.65, 42.83], [-5.2, 4.97, 42.59], [-3.6, 3.86, 39.91], [-6.8, 2.76, 40.18], [-5.2, 1.65, 37.23], [-5.2, 4.96, 37.23], [-3.6, 3.67, 34.62], [-7.08, 2.89, 34.24], [-5.44, 1.24, 32.03], [-5.13, 4.5, 32.07], [-11.6, 6.07, 42.83], [-11.6, 2.75, 42.59], [-10.0, 1.64, 39.91], [-13.2, 0.54, 40.18], [-11.6, 6.07, 37.23], [-11.6, 2.75, 37.23], [-10.11, 1.56, 34.67], [-13.46, 0.62, 34.3], [-11.81, 5.93, 31.82], [-11.29, 2.69, 31.96], [-14.8, 1.65, 42.83], [-14.8, 4.97, 42.59], [-13.2, 3.86, 39.91], [-16.4, 2.76, 40.18], [-14.8, 1.65, 37.23], [-14.8, 4.96, 37.23], [-13.16, 3.87, 34.52], [-16.3, 2.63, 34.13], [-14.68, 1.82, 31.18], [-15.03, 5.05, 32.03]], "relaxed_positions_A": [[-8.61, 2.47, 7.57], [-11.75, 2.15, 8.65], [-6.82, 5.92, 9.04], [-10.14, 0.42, 9.49], [-6.97, 2.9, 10.36], [-10.19, 4.04, 10.88], [-8.52, 1.17, 11.24], [-11.7, 0.99, 12.4], [-7.49, 4.33, 13.25], [-10.69, 4.49, 14.41], [-8.98, 0.72, 14.76], [-12.21, 6.21, 15.35], [-9.01, 3.74, 16.1], [-12.18, 2.6, 16.68], [-7.49, 5.46, 17.04], [-10.69, 5.62, 18.2], [-8.52, 2.3, 19.02], [-11.71, 2.14, 20.18], [-7.02, 5.91, 20.54], [-10.2, 0.42, 21.12], [-7.0, 2.9, 21.88], [-10.22, 4.04, 22.46], [-8.51, 1.17, 22.81], [-11.72, 1.01, 23.98], [-7.59, 4.15, 24.84], [-10.84, 4.58, 26.2], [-8.89, 0.64, 26.07], [-12.22, -0.17, 27.13], [-9.09, 3.83, 27.8], [-12.48, 3.06, 28.6], [-7.36, 5.45, 28.47], [-9.69, 0.92, 29.09], [-2.21, 2.47, 7.57], [-5.35, 2.15, 8.65], [-0.42, 5.92, 9.04], [-3.74, 0.42, 9.49], [-0.57, 2.9, 10.36], [-3.79, 4.04, 10.88], [-2.11, 1.17, 11.24], [-5.29, 0.99, 12.4], [-1.09, 4.33, 13.25], [-4.29, 4.49, 14.41], [-2.58, 0.72, 14.76], [-5.81, 6.21, 15.35], [-2.61, 3.74, 16.1], [-5.78, 2.6, 16.68], [-1.09, 5.46, 17.04], [-4.29, 5.62, 18.2], [-2.11, 2.3, 19.02], [-5.31, 2.14, 20.18], [-0.62, 5.91, 20.54], [-3.79, 0.42, 21.12], [-0.59, 2.9, 21.88], [-3.82, 4.04, 22.46], [-2.11, 1.17, 22.81], [-5.31, 1.01, 23.98], [-0.99, 4.23, 24.79], [-4.14, 4.31, 25.9], [-2.42, 0.59, 26.24], [-5.77, 6.04, 26.65], [-2.6, 3.56, 27.71], [-5.8, 2.51, 28.17], [-0.86, 5.2, 28.63], [-4.04, 5.95, 29.16], [-15.01, 2.47, 7.57], [-18.15, 2.15, 8.65], [-13.22, 5.92, 9.04], [-16.54, 0.42, 9.49], [-13.37, 2.9, 10.36], [-16.59, 4.04, 10.88], [-14.92, 1.17, 11.24], [-18.1, 0.99, 12.4], [-13.89, 4.33, 13.25], [-17.09, 4.49, 14.41], [-15.38, 0.72, 14.76], [-18.61, 6.21, 15.35], [-15.41, 3.74, 16.1], [-18.58, 2.6, 16.68], [-13.89, 5.46, 17.04], [-17.09, 5.62, 18.2], [-14.92, 2.3, 19.02], [-18.11, 2.14, 20.18], [-13.42, 5.91, 20.54], [-16.6, 0.42, 21.12], [-13.4, 2.9, 21.88], [-16.62, 4.04, 22.46], [-14.91, 1.17, 22.81], [-18.12, 1.01, 23.98], [-13.98, 4.73, 24.72], [-17.11, 4.27, 25.8], [-15.55, 1.39, 26.52], [-18.45, 5.98, 26.89], [-15.84, 2.33, 29.83], [0.42, 2.24, 28.31], [-12.59, -0.44, 29.55], [-15.76, 5.43, 28.67], [-17.36, 3.49, 42.73], [-17.36, 0.18, 42.49], [-15.76, 5.7, 39.81], [0.25, 4.6, 40.08], [-17.36, 3.49, 37.12], [-17.36, 0.17, 37.12], [-15.81, 5.67, 34.45], [0.06, 4.61, 34.46], [-17.42, 3.61, 31.78], [-17.17, 0.36, 31.78], [-1.35, 5.71, 42.73], [-1.35, 2.39, 42.49], [0.24, 1.28, 39.81], [-2.95, 0.18, 40.08], [-1.36, 5.7, 37.12], [-1.36, 2.39, 37.12], [0.31, 1.28, 34.4], [-2.82, -0.06, 34.39], [-1.22, 5.78, 31.58], [-1.46, 2.45, 31.89], [-7.76, 3.49, 42.73], [-7.75, 0.18, 42.49], [-6.16, 5.7, 39.81], [-9.35, 4.6, 40.08], [-7.76, 3.49, 37.12], [-7.76, 0.17, 37.12], [-6.14, 5.92, 34.5], [-9.17, 4.45, 34.37], [-7.63, 4.12, 31.31], [-7.75, 0.73, 31.89], [-4.56, 1.28, 42.73], [-4.55, 4.6, 42.49], [-2.96, 3.49, 39.81], [-6.15, 2.39, 40.08], [-4.56, 1.28, 37.12], [-4.56, 4.6, 37.12], [-3.02, 3.29, 34.58], [-6.45, 2.69, 34.29], [-4.58, 1.43, 32.15], [-4.41, 4.65, 32.13], [-10.96, 5.71, 42.73], [-10.95, 2.39, 42.49], [-9.36, 1.28, 39.81], [-12.55, 0.18, 40.08], [-10.96, 5.7, 37.12], [-10.96, 2.39, 37.12], [-9.41, 1.19, 34.53], [-12.62, 0.2, 34.49], [-10.99, 5.59, 31.87], [-10.7, 2.39, 32.03], [-14.16, 1.28, 42.73], [-14.16, 4.6, 42.49], [-12.56, 3.49, 39.81], [-15.75, 2.39, 40.08], [-14.16, 1.28, 37.12], [-14.16, 4.6, 37.12], [-12.55, 3.51, 34.49], [-15.71, 2.31, 34.3], [-13.96, 1.21, 31.61], [-14.23, 4.53, 31.86]], "largest_force_eV_per_A": 0.076}, "notes_on_the_results": {"warnings": ["The joined cell has rearranged, moving an atom of As in KAs by 2.6 Å, and another search could end elsewhere.", "The crystals have begun to react or mix, and the values include that. These atoms have lost at least half of their shortest bonds to their own crystal, and are bonded to the other: 2 As of KAs (from As to Nd)."]}, "run_times": ["structure search with the learned potential PET-MAD and D3 (156 atoms): 151 s on 16 vCPUs (Intel Xeon).", "r²SCAN+rVV10 potentials and edges of a bulk crystal in our DFT code (16 atoms): 16 s on 16 vCPUs (Intel Xeon).", "HSE06 band edges of a bulk crystal in our DFT code (16 atoms): 13 s on 16 vCPUs (AMD EPYC).", "r²SCAN+rVV10 relaxation of a slab in our DFT code (156 atoms): 2,157 s on 60 vCPUs (AMD EPYC).", "r²SCAN+rVV10 relaxation of a slab in our DFT code, 3 runs (60 to 156 atoms): 427 to 1,319 s each on 16 vCPUs (Intel Xeon).", "r²SCAN+rVV10 single point of a slab in our DFT code (156 atoms): 434 s on 60 vCPUs (Intel Xeon).", "r²SCAN+rVV10 single point of a slab in our DFT code, 2 runs (60 to 96 atoms): 98 to 381 s each on 16 vCPUs (Intel Xeon).", "r²SCAN+rVV10 relaxation of a slab in our DFT code, with no result as it stopped with an error, 2 runs: 767 to 1,204 s each on 16 vCPUs (Intel Xeon)."]}